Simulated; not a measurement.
{"material": "P4mm BaTiO₃(100) on F-43m SiC(110)", "family": "junctions of semiconductors and insulators", "design": {"substrate": "SiC", "film": "BaTiO3", "fit": 1}, "method": "One abrupt interface between two stoichiometric slabs in vacuum, at 0 K, with the film strained to the substrate. Indices are on the axes of each space group's standard setting. Each crystal was relaxed beforehand in r²SCAN+rVV10 in VASP. The learned potential PET-MAD ranked its faces and endings, and with D3 chose the arrangement, and but for magnetic metals and some other magnets set the film's thinning and inner displacements and each slab's far face, which DFT holds as they are. r²SCAN+rVV10 in our DFT code (PAW, 480 eV, dipole correction) relaxed up to 6 Å on each side of the interface, and the same atoms of each slab alone, for up to three pairs of endings. The values are those of the pair with the highest work of separation less the cost of its two cuts, which is the potential's less what the bare slabs gain in DFT. Band edges are those of the unstrained bulk crystals in HSE06, plus any spin–orbit shift from r²SCAN in VASP, lined up by the atoms' potentials in each slab's middle, and followed to the interface along any field there.", "check_against_measurements": {"summary": "The valence offsets were compared with published measurements on 103 pairs, whatever face was measured, and the conduction offsets on 40, many of them derived from measured gaps. They were 0.91 and 0.93 eV off (root mean square). Half of the valence offsets were within 0.38 eV, but 19 missed by over 1 eV, and the worst by 3.9 eV. Sorted afterwards, those with a face that is said to be made neutral by a partly filled plane, or with a warning of a field, did no better than predicting no change, and those with a gap of over 6 eV were about 1.2 eV off. The work and the dipole are unchecked. About a fifth of the library was added after this comparison: most of its magnets, ordered alloys and semimetals, every crystal of over 24 atoms, and those with Pr, Nd or a noble gas.", "properties": {"valence offset": {"bar": "missed, with a mean error in a change of 0.92 eV, against a bar of 0.35 and 1.76 for predicting no change", "least_change_taken_as_resolved": "0.95 eV"}, "conduction offset": {"bar": "missed, with a mean error in a change of 0.70 eV, against a bar of 0.35 and 1.42 for predicting no change", "least_change_taken_as_resolved": "0.95 eV"}}}, "known_limit": "Our DFT code often warns that a k-mesh, which is shifted off Γ, lacks the crystal's symmetry. For 107 bulk crystals with that warning, the HSE06 gaps were within 0.1 eV of VASP's. Its effect on the slabs is untested.", "warnings": ["Nothing tests how far the two crystals would react in time, or whether this interface could be grown. Other faces, endings or oxygen contents can give very different values."], "caution": "Some of these results are doubtful; see the notes after them.", "substrate": {"formula": "SiC", "space_group": "F-43m", "lattice_lengths_A": [4.35, 4.35, 4.35], "face": "(110)", "cells_in_the_ending": 1, "outer_planes_before_relaxing": "SiC, SiC at 1.5 Å", "on_the_relaxed_bare_face": "each element's outermost atom lies at a depth of 0.0 Å for C and 0.2 Å for Si", "hse06_gap_eV": 2.22, "r2scan_rvv10_gap_without_spin_orbit_coupling_eV": 1.68, "spin_orbit_coupling_included": false, "bare_ionisation_energy_eV": 6.71, "bare_electron_affinity_eV": 4.49}, "film": {"formula": "BaTiO3", "space_group": "P4mm", "lattice_lengths_A": [3.976, 3.976, 4.038], "face": "(100)", "cells_in_the_ending": 1, "outer_planes_before_relaxing": "TiO₂, BaO at 2.0 Å", "on_the_relaxed_bare_face": "each element's outermost atom lies at a depth of 0.0 Å for O, 0.1 Å for Ti and 2.0 Å for Ba", "note": "The lattice lengths are the unstrained crystal's, and the bare levels the strained film's.", "hse06_gap_eV": 3.28, "r2scan_rvv10_gap_without_spin_orbit_coupling_eV": 2.21, "spin_orbit_coupling_included": true, "bare_ionisation_energy_eV": 7.46, "bare_electron_affinity_eV": 4.17}, "fit": "5 cells of BaTiO₃(100) on 6 of SiC(110), with [02-1] along [001], in 80.3 Å² and 269 atoms; the film is strained by +2.6% and −2.5% in the plane and +0.4% along its normal", "values": {"valence_offset_eV": -1.68, "conduction_offset_eV": -0.62, "work_of_separation_J_per_m2": 2.07, "shortest_distance_across_A": 1.67, "interface_dipole_eV": -0.94, "alignment": "staggered (type II), with the lower conduction edge in BaTiO₃ and the higher valence edge in SiC"}, "standard_errors": {}, "definitions": {"valence_offset_eV": "The film's valence edge less the substrate's.", "conduction_offset_eV": "The film's conduction edge less the substrate's.", "work_of_separation_J_per_m2": "The energy to part the interface into two relaxed slabs, with the film still strained.", "shortest_distance_across_A": "The shortest distance between an atom of the substrate and one of the film.", "interface_dipole_eV": "How far joining raises the film's levels against the substrate's, from where a common vacuum level puts them."}, "search": ["the learned potential PET-MAD, with D3's dispersion, relaxed 32 placings of 2 pairs of endings, and has a work of separation of 2.13 J/m² for this one", "SiC ends, before relaxing and in one cell of its face, in SiC, SiC at 1.5 Å", "BaTiO₃ ends, before relaxing and in one cell of its face, in TiO₂, BaO at 2.0 Å"], "other_endings": ["in the same DFT with BaTiO₃ ending in BaO, TiO₂ at 2.0 Å, which ranks 1.60 J/m² behind: valence offset +1.53 eV, conduction offset +2.59 eV, dipole −1.34 eV and work of separation 0.47 J/m², with a bare ionisation energy of 3.84 eV for BaTiO₃ and Ba–C nearest across (its joined cell's furthest atom, of Si, moved 0.36 Å; less sure, for a field in a slab)"], "bonding": "shortest distance across 1.67 Å (O–Si, the film's atom first); contacts within 1.17 times their covalent radii and 0.7 Å of both atoms' shortest: O–Si 5.0 per nm² at 1.67–1.71 Å, Ti–C 6.2 per nm² at 2.17–2.55 Å, Ti–Si 1.2 per nm² at 2.96 Å", "structure": {"cell_A": [[0.0, 8.701, 0.0], [-9.228, 0.0, 0.0], [0.0, 0.0, 50.4]], "symbols": "Si C Si C Si C Si C Si C Si C Si C Si C Si C Si C Si C Si C Si C Si C Si C Si C Si C Si C Si C Si C Si C Si C Si C Si C Si C Si C Si C Si C Si C Si C Si C Si C Si C Si C Si C Si C Si C Si C Si C Si C Si C Si C Si C Si C Si C Si C Si C Si C Si C Si C Si C Si C Si C Si C Si C Si C Si C Si C Si C Si C Si C Si C Si C Si C Si C Si C Si C Si C Si C Si C Si C Si C Ba O Ti O O Ba O Ti O O Ba O Ti O O Ba O Ti O O Ba O Ti O O Ba O Ti O O Ba O Ti O O Ba O Ti O O Ba O Ti O O Ba O Ti O O Ba O Ti O O Ba O Ti O O Ba O Ti O O Ba O Ti O O Ba O Ti O O Ba O Ti O O Ba O Ti O O Ba O Ti O O Ba O Ti O O Ba O Ti O O Ba O Ti O O Ba O Ti O O Ba O Ti O O Ba O Ti O O Ba O Ti O O", "substrate_atoms": 144, "positions_from_the_learned_potential_A": [[-4.62, 1.95, 6.87], [-6.15, 1.13, 6.63], [-6.15, 0.0, 8.1], [-4.62, 3.29, 8.14], [-4.62, 2.17, 9.71], [-6.15, 1.08, 9.68], [-6.15, 0.0, 11.23], [-4.62, 3.27, 11.23], [-4.61, 2.18, 12.76], [-6.15, 1.09, 12.76], [-6.15, 0.0, 14.3], [-4.61, 3.26, 14.3], [-4.61, 2.18, 15.84], [-6.15, 1.09, 15.84], [-6.15, 0.0, 17.38], [-4.61, 3.26, 17.38], [-4.62, 2.17, 18.92], [-6.16, 1.09, 18.92], [-6.13, 8.7, 20.46], [-4.63, 3.26, 20.45], [-4.64, 2.19, 22.04], [-6.16, 1.07, 22.02], [-6.19, 8.53, 23.52], [-4.63, 3.37, 23.52], [-4.62, 6.3, 6.87], [-6.15, 5.48, 6.63], [-6.15, 4.35, 8.1], [-4.62, 7.64, 8.14], [-4.62, 6.52, 9.71], [-6.15, 5.43, 9.68], [-6.15, 4.35, 11.23], [-4.62, 7.62, 11.23], [-4.61, 6.53, 12.76], [-6.15, 5.44, 12.76], [-6.15, 4.35, 14.3], [-4.61, 7.61, 14.3], [-4.61, 6.53, 15.84], [-6.15, 5.44, 15.84], [-6.15, 4.35, 17.38], [-4.61, 7.61, 17.38], [-4.61, 6.52, 18.9], [-6.15, 5.44, 18.9], [-6.17, 4.35, 20.43], [-4.6, 7.62, 20.4], [-4.62, 6.52, 21.94], [-6.16, 5.49, 21.9], [-6.07, 4.51, 23.44], [-4.69, 7.63, 23.3], [-1.54, 1.95, 6.87], [-3.08, 1.13, 6.63], [-3.08, 0.0, 8.1], [-1.54, 3.29, 8.14], [-1.54, 2.17, 9.71], [-3.08, 1.08, 9.68], [-3.08, 0.0, 11.23], [-1.54, 3.27, 11.23], [-1.54, 2.18, 12.76], [-3.08, 1.09, 12.76], [-3.08, 0.0, 14.3], [-1.54, 3.26, 14.3], [-1.54, 2.18, 15.84], [-3.08, 1.09, 15.84], [-3.08, 0.0, 17.38], [-1.54, 3.26, 17.38], [-1.54, 2.18, 18.92], [-3.07, 1.09, 18.91], [-3.08, 0.02, 20.46], [-1.54, 3.24, 20.47], [-1.52, 2.16, 22.04], [-3.09, 1.14, 22.01], [-3.24, 8.65, 23.46], [-1.42, 3.25, 23.56], [-1.54, 6.3, 6.87], [-3.08, 5.48, 6.63], [-3.08, 4.35, 8.1], [-1.54, 7.64, 8.14], [-1.54, 6.52, 9.71], [-3.08, 5.43, 9.68], [-3.08, 4.35, 11.23], [-1.54, 7.62, 11.23], [-1.54, 6.53, 12.76], [-3.08, 5.44, 12.76], [-3.08, 4.35, 14.3], [-1.54, 7.61, 14.3], [-1.54, 6.53, 15.84], [-3.08, 5.44, 15.84], [-3.08, 4.35, 17.38], [-1.54, 7.61, 17.38], [-1.54, 6.53, 18.93], [-3.07, 5.44, 18.91], [-3.08, 4.33, 20.43], [-1.54, 7.62, 20.48], [-1.56, 6.53, 22.06], [-3.06, 5.42, 21.99], [-3.01, 4.09, 23.29], [-1.66, 7.7, 23.52], [-7.69, 1.95, 6.87], [-0.0, 1.13, 6.63], [-0.0, 0.0, 8.1], [-7.69, 3.29, 8.14], [-7.69, 2.17, 9.71], [-0.0, 1.08, 9.68], [-0.0, 0.0, 11.23], [-7.69, 3.27, 11.23], [-7.69, 2.18, 12.76], [0.0, 1.09, 12.76], [-9.23, 0.0, 14.3], [-7.69, 3.26, 14.3], [-7.69, 2.18, 15.84], [-9.23, 1.09, 15.84], [-9.23, 0.0, 17.38], [-7.69, 3.26, 17.38], [-7.69, 2.17, 18.91], [-0.0, 1.09, 18.91], [-9.23, 8.7, 20.43], [-7.7, 3.26, 20.43], [-7.63, 2.19, 21.99], [-9.2, 1.11, 22.0], [-0.09, 8.47, 23.26], [-7.53, 3.35, 23.41], [-7.69, 6.3, 6.87], [-0.0, 5.48, 6.63], [-0.0, 4.35, 8.1], [-7.69, 7.64, 8.14], [-7.69, 6.52, 9.71], [-0.0, 5.43, 9.68], [-0.0, 4.35, 11.23], [-7.69, 7.62, 11.23], [-7.69, 6.53, 12.76], [0.0, 5.44, 12.76], [-9.23, 4.35, 14.3], [-7.69, 7.61, 14.3], [-7.69, 6.53, 15.84], [-9.23, 5.44, 15.84], [-9.23, 4.35, 17.38], [-7.69, 7.61, 17.38], [-7.69, 6.53, 18.92], [-0.0, 5.44, 18.93], [-0.01, 4.35, 20.46], [-7.69, 7.62, 20.45], [-7.71, 6.52, 21.98], [-0.01, 5.44, 22.02], [-9.13, 4.27, 23.48], [-7.78, 7.55, 23.58], [-5.31, 7.43, 43.73], [-7.97, 6.56, 43.77], [-8.13, 6.56, 41.87], [-0.57, 7.41, 41.87], [-7.06, 8.3, 41.85], [-5.3, 7.43, 39.82], [-7.98, 6.56, 39.82], [-8.15, 6.54, 37.85], [-0.54, 7.42, 37.85], [-7.04, 8.31, 37.85], [-5.3, 7.43, 35.85], [-7.98, 6.56, 35.85], [-8.15, 6.54, 33.86], [-0.54, 7.42, 33.86], [-7.04, 8.31, 33.86], [-5.3, 7.43, 31.86], [-7.98, 6.56, 31.86], [-8.07, 6.58, 30.05], [-0.48, 7.4, 29.78], [-7.07, 8.22, 29.85], [-5.22, 7.55, 27.71], [-7.51, 6.51, 27.12], [-8.18, 6.48, 25.45], [-0.42, 7.39, 26.02], [-6.27, 0.64, 24.97], [-9.01, 0.47, 43.73], [-2.44, 8.3, 43.77], [-2.59, 8.3, 41.87], [-4.27, 0.45, 41.87], [-1.52, 1.34, 41.85], [-8.99, 0.47, 39.82], [-2.44, 8.3, 39.82], [-2.62, 8.28, 37.85], [-4.24, 0.46, 37.85], [-1.5, 1.35, 37.85], [-8.99, 0.47, 35.85], [-2.45, 8.3, 35.85], [-2.62, 8.28, 33.86], [-4.24, 0.46, 33.86], [-1.5, 1.35, 33.86], [-8.99, 0.47, 31.86], [-2.45, 8.3, 31.86], [-2.58, 8.29, 29.88], [-4.19, 0.41, 29.86], [-1.49, 1.32, 29.81], [-8.8, 0.49, 27.81], [-2.46, 8.27, 27.75], [-2.24, 8.0, 25.83], [-3.38, 0.5, 25.02], [-1.26, 1.26, 25.95], [-3.47, 2.21, 43.73], [-6.13, 1.34, 43.77], [-6.28, 1.34, 41.87], [-7.96, 2.19, 41.87], [-5.21, 3.08, 41.85], [-3.45, 2.21, 39.82], [-6.14, 1.34, 39.82], [-6.31, 1.32, 37.85], [-7.93, 2.2, 37.85], [-5.2, 3.09, 37.85], [-3.45, 2.21, 35.85], [-6.14, 1.34, 35.85], [-6.31, 1.32, 33.86], [-7.93, 2.2, 33.86], [-5.2, 3.09, 33.86], [-3.45, 2.21, 31.86], [-6.14, 1.34, 31.86], [-6.31, 1.34, 29.85], [-7.99, 2.19, 29.88], [-5.19, 3.12, 29.86], [-3.51, 2.08, 27.77], [-6.14, 1.27, 28.08], [-6.57, 2.41, 25.06], [-8.14, 2.54, 25.97], [-5.37, 3.16, 26.22], [-7.16, 3.95, 43.73], [-0.59, 3.08, 43.77], [-0.74, 3.08, 41.87], [-2.42, 3.93, 41.87], [-8.9, 4.82, 41.85], [-7.14, 3.95, 39.82], [-0.6, 3.08, 39.82], [-0.77, 3.06, 37.85], [-2.39, 3.94, 37.85], [-8.89, 4.83, 37.85], [-7.14, 3.95, 35.85], [-0.6, 3.08, 35.85], [-0.77, 3.06, 33.86], [-2.39, 3.94, 33.86], [-8.89, 4.83, 33.86], [-7.14, 3.95, 31.86], [-0.6, 3.08, 31.86], [-0.78, 3.04, 29.83], [-2.43, 3.91, 29.85], [-8.86, 4.87, 29.81], [-7.14, 3.96, 27.96], [-0.67, 3.16, 27.85], [-0.86, 2.92, 25.83], [-2.62, 3.89, 26.0], [-9.11, 4.93, 25.05], [-1.62, 5.69, 43.73], [-4.28, 4.82, 43.77], [-4.44, 4.82, 41.87], [-6.11, 5.67, 41.87], [-3.37, 6.56, 41.85], [-1.61, 5.69, 39.82], [-4.29, 4.82, 39.82], [-4.46, 4.8, 37.85], [-6.08, 5.68, 37.85], [-3.35, 6.57, 37.85], [-1.61, 5.69, 35.85], [-4.29, 4.82, 35.85], [-4.46, 4.8, 33.86], [-6.08, 5.68, 33.86], [-3.35, 6.57, 33.86], [-1.61, 5.69, 31.86], [-4.29, 4.82, 31.86], [-4.45, 4.83, 29.92], [-6.1, 5.7, 29.86], [-3.31, 6.55, 29.84], [-1.58, 5.64, 27.92], [-4.4, 4.94, 27.81], [-4.26, 4.74, 25.97], [-6.05, 5.34, 24.9], [-3.35, 6.5, 25.88]], "relaxed_positions_A": [[-4.62, 1.95, 6.87], [-6.15, 1.13, 6.63], [-6.15, 0.0, 8.1], [-4.62, 3.29, 8.14], [-4.62, 2.17, 9.71], [-6.15, 1.08, 9.68], [-6.15, 0.0, 11.23], [-4.62, 3.27, 11.23], [-4.61, 2.18, 12.76], [-6.15, 1.09, 12.76], [-6.15, 0.0, 14.3], [-4.61, 3.26, 14.3], [-4.61, 2.18, 15.84], [-6.15, 1.09, 15.84], [-6.15, 0.0, 17.38], [-4.61, 3.26, 17.38], [-4.63, 2.18, 18.93], [-6.16, 1.09, 18.92], [-6.14, 8.7, 20.47], [-4.64, 3.27, 20.47], [-4.66, 2.2, 22.05], [-6.17, 1.07, 22.04], [-6.19, 8.53, 23.52], [-4.67, 3.4, 23.56], [-4.62, 6.3, 6.87], [-6.15, 5.48, 6.63], [-6.15, 4.35, 8.1], [-4.62, 7.64, 8.14], [-4.62, 6.52, 9.71], [-6.15, 5.43, 9.68], [-6.15, 4.35, 11.23], [-4.62, 7.62, 11.23], [-4.61, 6.53, 12.76], [-6.15, 5.44, 12.76], [-6.15, 4.35, 14.3], [-4.61, 7.61, 14.3], [-4.61, 6.53, 15.84], [-6.15, 5.44, 15.84], [-6.15, 4.35, 17.38], [-4.61, 7.61, 17.38], [-4.62, 6.53, 18.91], [-6.16, 5.44, 18.9], [-6.18, 4.36, 20.43], [-4.61, 7.61, 20.42], [-4.64, 6.53, 21.97], [-6.19, 5.51, 21.91], [-6.15, 4.51, 23.43], [-4.71, 7.57, 23.4], [-1.54, 1.95, 6.87], [-3.08, 1.13, 6.63], [-3.08, 0.0, 8.1], [-1.54, 3.29, 8.14], [-1.54, 2.17, 9.71], [-3.08, 1.08, 9.68], [-3.08, 0.0, 11.23], [-1.54, 3.27, 11.23], [-1.54, 2.18, 12.76], [-3.08, 1.09, 12.76], [-3.08, 0.0, 14.3], [-1.54, 3.26, 14.3], [-1.54, 2.18, 15.84], [-3.08, 1.09, 15.84], [-3.08, 0.0, 17.38], [-1.54, 3.26, 17.38], [-1.55, 2.18, 18.92], [-3.08, 1.09, 18.93], [-3.1, 0.02, 20.48], [-1.55, 3.24, 20.48], [-1.55, 2.15, 22.05], [-3.12, 1.14, 22.05], [-3.28, 8.63, 23.49], [-1.46, 3.25, 23.57], [-1.54, 6.3, 6.87], [-3.08, 5.48, 6.63], [-3.08, 4.35, 8.1], [-1.54, 7.64, 8.14], [-1.54, 6.52, 9.71], [-3.08, 5.43, 9.68], [-3.08, 4.35, 11.23], [-1.54, 7.62, 11.23], [-1.54, 6.53, 12.76], [-3.08, 5.44, 12.76], [-3.08, 4.35, 14.3], [-1.54, 7.61, 14.3], [-1.54, 6.53, 15.84], [-3.08, 5.44, 15.84], [-3.08, 4.35, 17.38], [-1.54, 7.61, 17.38], [-1.55, 6.53, 18.93], [-3.08, 5.44, 18.92], [-3.09, 4.33, 20.44], [-1.55, 7.62, 20.49], [-1.57, 6.52, 22.06], [-3.09, 5.43, 22.01], [-3.03, 4.12, 23.31], [-1.67, 7.69, 23.55], [-7.69, 1.95, 6.87], [-0.0, 1.13, 6.63], [-0.0, 0.0, 8.1], [-7.69, 3.29, 8.14], [-7.69, 2.17, 9.71], [-0.0, 1.08, 9.68], [-0.0, 0.0, 11.23], [-7.69, 3.27, 11.23], [-7.69, 2.18, 12.76], [0.0, 1.09, 12.76], [-9.23, 0.0, 14.3], [-7.69, 3.26, 14.3], [-7.69, 2.18, 15.84], [-9.23, 1.09, 15.84], [-9.23, 0.0, 17.38], [-7.69, 3.26, 17.38], [-7.7, 2.18, 18.91], [-0.01, 1.09, 18.92], [-9.24, 8.7, 20.44], [-7.71, 3.26, 20.44], [-7.66, 2.18, 21.99], [-9.22, 1.1, 22.02], [-0.08, 8.5, 23.31], [-7.57, 3.32, 23.42], [-7.69, 6.3, 6.87], [-0.0, 5.48, 6.63], [-0.0, 4.35, 8.1], [-7.69, 7.64, 8.14], [-7.69, 6.52, 9.71], [-0.0, 5.43, 9.68], [-0.0, 4.35, 11.23], [-7.69, 7.62, 11.23], [-7.69, 6.53, 12.76], [0.0, 5.44, 12.76], [-9.23, 4.35, 14.3], [-7.69, 7.61, 14.3], [-7.69, 6.53, 15.84], [-9.23, 5.44, 15.84], [-9.23, 4.35, 17.38], [-7.69, 7.61, 17.38], [-7.7, 6.53, 18.92], [-0.01, 5.44, 18.93], [-0.02, 4.34, 20.46], [-7.71, 7.63, 20.46], [-7.73, 6.53, 21.99], [-0.02, 5.45, 22.02], [-9.16, 4.26, 23.47], [-7.79, 7.57, 23.59], [-5.22, 7.39, 43.72], [-7.88, 6.52, 43.75], [-8.03, 6.52, 41.86], [-0.48, 7.37, 41.86], [-6.96, 8.26, 41.84], [-5.2, 7.39, 39.81], [-7.89, 6.52, 39.81], [-8.06, 6.5, 37.84], [-0.45, 7.38, 37.84], [-6.95, 8.27, 37.84], [-5.2, 7.39, 35.84], [-7.89, 6.52, 35.84], [-8.06, 6.5, 33.85], [-0.45, 7.38, 33.85], [-6.95, 8.27, 33.85], [-5.2, 7.39, 31.85], [-7.89, 6.52, 31.85], [-7.97, 6.55, 30.02], [-0.36, 7.37, 29.77], [-6.96, 8.19, 29.84], [-5.13, 7.58, 27.5], [-7.47, 6.5, 27.16], [-8.02, 6.35, 25.43], [-0.32, 7.34, 26.0], [-6.24, 0.64, 24.98], [-8.91, 0.43, 43.72], [-2.34, 8.26, 43.75], [-2.49, 8.26, 41.86], [-4.17, 0.41, 41.86], [-1.42, 1.3, 41.84], [-8.89, 0.43, 39.81], [-2.35, 8.26, 39.81], [-2.52, 8.24, 37.84], [-4.14, 0.42, 37.84], [-1.41, 1.31, 37.84], [-8.89, 0.43, 35.84], [-2.35, 8.26, 35.84], [-2.52, 8.24, 33.85], [-4.14, 0.42, 33.85], [-1.41, 1.31, 33.85], [-8.89, 0.43, 31.85], [-2.35, 8.26, 31.85], [-2.52, 8.24, 29.79], [-4.13, 0.37, 29.84], [-1.41, 1.29, 29.82], [-8.7, 0.42, 27.77], [-2.37, 8.22, 27.83], [-2.08, 7.93, 25.73], [-3.34, 0.46, 25.08], [-1.12, 1.18, 25.88], [-3.37, 2.17, 43.72], [-6.03, 1.3, 43.75], [-6.18, 1.3, 41.86], [-7.86, 2.15, 41.86], [-5.12, 3.04, 41.84], [-3.36, 2.17, 39.81], [-6.04, 1.3, 39.81], [-6.21, 1.28, 37.84], [-7.83, 2.16, 37.84], [-5.1, 3.05, 37.84], [-3.36, 2.17, 35.84], [-6.04, 1.3, 35.84], [-6.21, 1.28, 33.85], [-7.83, 2.16, 33.85], [-5.1, 3.05, 33.85], [-3.36, 2.17, 31.85], [-6.04, 1.3, 31.85], [-6.21, 1.3, 29.82], [-7.88, 2.14, 29.87], [-5.1, 3.08, 29.85], [-3.42, 2.02, 27.76], [-6.05, 1.24, 28.05], [-6.48, 2.42, 25.07], [-8.05, 2.52, 26.01], [-5.28, 3.19, 26.23], [-7.06, 3.91, 43.72], [-0.49, 3.04, 43.75], [-0.65, 3.04, 41.86], [-2.32, 3.89, 41.86], [-8.81, 4.78, 41.84], [-7.05, 3.91, 39.81], [-0.5, 3.04, 39.81], [-0.67, 3.02, 37.84], [-2.29, 3.9, 37.84], [-8.79, 4.79, 37.84], [-7.05, 3.91, 35.84], [-0.5, 3.04, 35.84], [-0.67, 3.02, 33.85], [-2.29, 3.9, 33.85], [-8.79, 4.79, 33.85], [-7.05, 3.91, 31.85], [-0.5, 3.04, 31.85], [-0.69, 2.99, 29.81], [-2.33, 3.87, 29.84], [-8.76, 4.83, 29.8], [-7.04, 3.93, 27.97], [-0.6, 3.1, 27.84], [-0.72, 2.85, 25.81], [-2.53, 3.82, 26.06], [-9.15, 4.9, 25.06], [-1.53, 5.65, 43.72], [-4.18, 4.78, 43.75], [-4.34, 4.78, 41.86], [-6.02, 5.63, 41.86], [-3.27, 6.52, 41.84], [-1.51, 5.65, 39.81], [-4.19, 4.78, 39.81], [-4.37, 4.76, 37.84], [-5.99, 5.64, 37.84], [-3.25, 6.53, 37.84], [-1.51, 5.65, 35.84], [-4.2, 4.78, 35.84], [-4.37, 4.76, 33.85], [-5.99, 5.64, 33.85], [-3.25, 6.53, 33.85], [-1.51, 5.65, 31.85], [-4.2, 4.78, 31.85], [-4.36, 4.8, 29.88], [-6.0, 5.66, 29.87], [-3.22, 6.5, 29.86], [-1.45, 5.62, 27.9], [-4.29, 4.93, 27.85], [-4.09, 4.69, 26.02], [-6.33, 5.32, 24.9], [-3.22, 6.41, 25.88]], "largest_force_eV_per_A": 0.053}, "notes_on_the_results": {"warnings": ["In the slab of BaTiO₃, the elements' potentials have shifted from the bulk's by amounts that differ by 0.28 eV, and their mean places its edges.", "The joined cell has rearranged, moving an atom of O in BaTiO₃ by 1.6 Å, and another search could end elsewhere.", "The crystals have begun to react or mix, and the values include that. These atoms have lost at least half of their shortest bonds to their own crystal, and are bonded to the other: 1 O of BaTiO₃ (from Ti to Si)."]}, "run_times": ["structure search with the learned potential PET-MAD and D3 (269 atoms): 1,188 s on 16 vCPUs (AMD EPYC).", "r²SCAN+rVV10 potentials and edges of a bulk crystal in our DFT code, 2 runs (2 to 5 atoms): 6 to 7 s each on 16 vCPUs (Intel Xeon).", "HSE06 band edges of a bulk crystal in our DFT code, 2 runs (2 to 5 atoms): 8 to 14 s each on 16 vCPUs (Intel Xeon).", "r²SCAN+rVV10 relaxation of a slab in our DFT code, 2 runs (269 atoms): 4,769 to 6,825 s each on 16 vCPUs (AMD EPYC, Intel Xeon).", "r²SCAN+rVV10 single point of a slab in our DFT code (269 atoms): 2,267 s on 16 vCPUs (AMD EPYC).", "r²SCAN+rVV10 relaxation of a slab in our DFT code, 4 runs (125 to 269 atoms): 34 to 484 s each on 16 vCPUs (AMD EPYC).", "r²SCAN+rVV10 single point of a slab in our DFT code, 4 runs (125 to 269 atoms): 42 to 325 s each on 16 vCPUs (AMD EPYC, Intel Xeon)."]}